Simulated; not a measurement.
{"reaction": "Ru(C2H5)Cp(CO)2 + Al(CH3)3 → Ru(C2H5)(CH3)(CO)2 + Al(CH3)2Cp", "what": "Exchange of ligands in the gas: Cp on Ru changes places with CH3 on the Al of Al(CH3)3.", "abbreviations": {"Cp": "cyclopentadienyl, C5H5"}, "about": "One reaction of two uncharged molecules in the gas. The first is a precursor for atomic layer or chemical vapour deposition, a fragment of one or the product of its earlier exchanges, and the other a co-reactant, etchant, by-product or radical that it may meet. Such reactions run where doses overlap, and are only analogues of those on a surface. The reaction was listed by rule, so the same pair may react faster in another way, and its molecules may never have been made. Each is taken as a monomer, though some, such as BH3 and many of Al's, dimerise. Formulas show which atoms are joined, and no multiple bonds.", "method": {"program": "PySCF 2.15.1, in Gaussian basis sets with density fitting. Elements beyond Kr have scalar-relativistic core potentials, and lighter ones no relativity.", "search": "The learned potential OrbMol-v2 searched each molecule's shapes, conformers and spins. It sought the path from random guesses with the bonds half made, and by drawing the free molecules together, and followed each saddle down on both sides. Isomers of one complex are taken to interconvert freely.", "structures": "The lowest few forms of each molecule and the lowest path's saddles were relaxed in ωB97X-D3(BJ), in def2-TZVP with def2-SVP on C and H. So were that path's intermediates, and the reactants' complex and the deepest one where the potential binds them by over 34 kJ/mol, in one whole spin. That functional also gave the harmonic vibrations (by finite differences), the dipoles, the Mayer bond orders and the Hirshfeld charges, whose free atoms are spherical, spin-restricted Hartree–Fock ones. A structure that is marked as repeated is ωB97X-V's instead, as are its vibrations.", "energies": "Single points on those structures in def2-TZVPD, with no counterpoise correction. ωB97M-V is the main method, and each molecule has the spin that is lowest in it. Open shells are unrestricted, and so is a singlet saddle, pair's complex or molecule with a partly filled d shell, where ωB97X-D3(BJ) finds that lower. Those states were tested for stability only in that functional, from which the others start. The d⁰ molecules of Cr, Ru and Os were tested too, unless a doubt says otherwise, but are taken as open shells only where all four functionals prefer that by 8 kJ/mol or more, since exact exchange favours it. Other singlet molecules are restricted and untested. r²SCAN has no exact exchange, and usually puts barriers too low. Spin–orbit coupling is left out, but for the levels of free O, OH and halogen atoms, which are from separate first-order PBE0 runs in our DFT code.", "thermal_terms": "Ideal gases at 1 bar, of rigid rotors with unscaled harmonic vibrations, each in one conformer. The entropy of modes under about 100 cm⁻¹ is damped by Grimme's formula. All the methods share these terms."}, "known_errors": ["Against measurements on small molecules, ωB97M-V missed three of our five marks. Its reaction enthalpies are off by 7 kJ/mol on average (8%) in 27 cases with no transition metal, which passed, and by 20 (24%) in 14 with one, which missed. Its 16 rates of abstraction are off threefold on average, which passed. Its 12 other rates are off twentyfold, and their changes between like cases by 106%, which missed. The worst are its only two of transition metals: Ti(NMe2)4 with NH3 is ten million times too slow, for no known reason, and Fe(CO)4 with H2, which changes spin, 20,000 times too fast. Its 20 activation energies are off by 7 kJ/mol (42%), which missed. In that order CCSD(T), which lacks that Ti case, is off by 6%, 16%, elevenfold, eightfold and 21%. Four more cases have no calculated rate. Nearly all the rates are of silanes and germanes, and none is of Mo, W, Ru, Rh or Ir, nor of an exchange between centres, a silylation, an addition to an oxo or a transfer of O.", "In 47 random cases with a rate, most of them small, a separate search from other random starts gave one over ten times higher in 1 (2%), by 300,000 times, and over ten times lower in 2.", "DFT refines only the potential's lowest saddle for a stage, unless that fails. "], "molecules": {"Ru(C2H5)Cp(CO)2": {"spin": "singlet", "reacting_bonds": ["Ru–C 2.25 Å, order 0.38; summed over that group's 5 donor atoms, 1.82"], "charges_e": ["Ru +0.33"], "dipole_D": 2.94, "symmetry_number": 1}, "Al(CH3)3": {"spin": "singlet", "reacting_bonds": ["Al–C 1.96 Å, order 1.05"], "dipole_D": 0.01, "symmetry_number": 6}, "Ru(C2H5)(CH3)(CO)2": {"repeated": "So it was repeated in ωB97X-V, which gave any structure and vibrations here. ", "spin": "singlet", "reacting_bonds": ["Ru–C 2.07 Å, order 1.06"], "charges_e": ["Ru +0.33"], "dipole_D": 2.92, "symmetry_number": 1}, "Al(CH3)2Cp": {"spin": "singlet", "reacting_bonds": ["Al–C 2.26 Å, order 0.42; summed over that group's 5 donor atoms, 1.88"], "charges_e": ["Al +0.50"], "dipole_D": 0.93, "symmetry_number": 1}}, "reaction_enthalpy_at_298_K_kJ_mol": {"ωB97M-V": 175.5, "PW6B95-D3(BJ)": 161.4, "PBE0-D3(BJ)": 165.1, "r²SCAN-D4": 160.1, "range": "15.4 kJ/mol, 9% of their mean size", "signs": "agree"}, "of_which_zero_point_kJ_mol": -2.4, "reaction_entropy_at_298_K_J_mol_K": 14.4, "ωB97M-V_reaction_free_energy_at_1_bar_kJ_mol": {"100 °C": 169.8, "200 °C": 167.9, "300 °C": 166.0, "400 °C": 163.9}, "paths": [{"whole_spin": "singlet", "tries": 248, "path": "The lowest that one search found, which DFT didn't confirm whole, so it has no rate. A lower one may exist.", "another_search": "Those tries were in two searches, of which the other gave a path that DFT didn't confirm whole.", "stages": [{"repeated": "So it was repeated in ωB97X-V, which gave any structure and vibrations here.", "saddle_between": "the reactants' complex and an intermediate with both the old and the new bonds, by descents on the potential, whose saddle is like this one", "imaginary_mode_cm-1": "121i", "enthalpy_over_the_free_reactants_at_298_K_kJ_mol": {"ωB97M-V": 112.0, "PW6B95-D3(BJ)": 102.1, "PBE0-D3(BJ)": 104.4, "r²SCAN-D4": 95.5, "range": "16.5 kJ/mol, 16% of their mean size", "signs": "agree"}, "of_which_zero_point_kJ_mol": 0.5, "entropy_at_298_K_J_mol_K": -186.7, "parting": ["Ru–C 2.32 Å, order 0.35; summed over that group's 5 donor atoms, 1.08", "Al–C 2.00 Å, order 0.93"], "forming": ["Ru–C 2.79 Å, order 0.16", "Al–C 2.40 Å, order 0.25; summed over that group's 5 donor atoms, 0.33"], "charge_on_the_first_reactants_atoms_e": 0.19, "structure_Å": "Ru 0.00 0.00 0.00; C 2.05 0.07 -0.56; H 2.20 0.76 -1.41; H 2.63 0.50 0.27; C 2.59 -1.31 -0.92; H 2.57 -1.99 -0.05; H 2.01 -1.78 -1.73; H 3.64 -1.24 -1.26; C -0.72 -2.40 1.65; H -0.17 -2.88 2.47; C -1.85 -1.58 1.79; H -2.47 -1.48 2.69; C -2.25 -1.13 0.49; H -3.15 -0.56 0.26; C -1.41 -1.78 -0.45; H -1.58 -1.82 -1.53; C -0.39 -2.47 0.27; H 0.39 -3.10 -0.17; C -0.36 0.39 -1.74; O -0.55 0.64 -2.84; C 0.21 1.82 0.33; O 0.33 2.94 0.51; Al -0.89 0.12 3.18; C -1.11 -0.79 4.91; H -2.17 -0.87 5.23; H -0.68 -1.80 4.93; H -0.60 -0.22 5.71; C -2.05 1.67 2.82; H -1.61 2.59 3.23; H -3.03 1.55 3.31; H -2.25 1.86 1.75; C 1.02 0.07 2.59; H 1.44 -0.60 3.37; H 1.40 -0.42 1.67; H 1.55 1.04 2.68"}, {"repeated": "So it was repeated in ωB97X-V, which gave any structure and vibrations here.", "no_saddle_in_DFT": "On the potential the free products can fall together into an intermediate with both the old and the new bonds with no barrier. ωB97X-V single points at 18 places on that approach, from -1 to -64 kJ/mol over those molecules in their lowest spins (with the zero of the first run), rise by 13 kJ/mol, so there may be a barrier of up to about that, but a search from their top found no saddle of this reaction."}], "lowest_complexes_found": [{"what": "the reactants' complex", "enthalpy_over_the_free_reactants_at_298_K_kJ_mol": {"ωB97M-V": -36.3, "PW6B95-D3(BJ)": -36.7, "PBE0-D3(BJ)": -31.1, "r²SCAN-D4": -27.4, "range": "9.3 kJ/mol, 28% of their mean size", "signs": "agree"}, "entropy_at_298_K_J_mol_K": -193.0, "parting": ["Ru–C 2.23 Å, order 0.43; summed over that group's 5 donor atoms, 2.02", "Al–C 1.97 Å, order 1.08"], "forming": ["Ru–C 3.86 Å, order 0.00", "Al–C 3.20 Å, order 0.04"], "charge_on_the_first_reactants_atoms_e": 0.3}, {"what": "an intermediate with both the old and the new bonds", "enthalpy_over_the_free_reactants_at_298_K_kJ_mol": {"ωB97M-V": 49.4, "PW6B95-D3(BJ)": 43.2, "PBE0-D3(BJ)": 41.4, "r²SCAN-D4": 39.7, "range": "9.7 kJ/mol, 22% of their mean size", "signs": "agree"}, "entropy_at_298_K_J_mol_K": -211.9, "parting": ["Ru–C 2.53 Å, order 0.31; summed over that group's 5 donor atoms, 0.54", "Al–C 2.07 Å, order 0.73"], "forming": ["Ru–C 2.34 Å, order 0.39", "Al–C 2.06 Å, order 0.67; summed over that group's 5 donor atoms, 0.97"], "other_bonds_between_the_two": ["Ru–Al 2.51 Å, order 0.27", "Ru–C 2.34 Å, order 0.41"], "charge_on_the_first_reactants_atoms_e": 0.01}]}], "run_times": ["search over shapes, conformers and spins, with the learned potential OrbMol-v2, 4 runs (13 to 22 atoms): 26 to 219 s each on 4 vCPUs (AMD EPYC).", "ωB97X-D3(BJ) relaxations and vibrations, and single points in four functionals, in PySCF, 3 runs (16 to 22 atoms): 802 to 4,046 s each on 8 vCPUs (AMD EPYC).", "ωB97X-D3(BJ) relaxations and vibrations, and single points in four functionals, in PySCF (13 atoms): 320 s on 4 vCPUs (AMD EPYC).", "search for a reaction's path, with the learned potential OrbMol-v2, 2 runs (35 atoms): 2,714 to 4,180 s each on 16 vCPUs (AMD EPYC).", "ωB97X-D3(BJ) saddle search and vibrations, and single points in four functionals, in PySCF, 3 runs (35 atoms): 10,548 to 20,050 s each on 16 vCPUs (AMD EPYC).", "ωB97X-D3(BJ) relaxation of a complex, its vibrations, and single points in four functionals, in PySCF, 4 runs (35 atoms): 8,041 to 14,789 s each on 16 vCPUs (AMD EPYC, Intel Xeon).", "ωB97X-V saddle search and vibrations, and single points in four functionals, in PySCF (35 atoms): 11,881 s on 32 vCPUs (AMD EPYC).", "ωB97X-D3(BJ) single points along a path, and a saddle search from its top, in PySCF (35 atoms): 25,915 s on 16 vCPUs (AMD EPYC).", "ωB97X-V single points along a path, and a saddle search from its top, in PySCF (35 atoms): 17,881 s on 32 vCPUs (AMD EPYC).", "ωB97X-V relaxations and vibrations, and single points in four functionals, in PySCF (16 atoms): 1,027 s on 32 vCPUs (Intel Xeon)."]}